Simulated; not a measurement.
{"property": "how strain changes a point defect's energies", "host": "zinc-blende InP", "formula": "InP", "defect": "Mg on a site of In paired with S on a site of P", "symbol": "Mg_In–S_P", "method": "Plane-wave PAW DFT, in a supercell of 256 sites with one k-point away from Γ, Gaussian smearing of 0.01 eV and no symmetry, at 0 K and without vibrations, dispersion or spin–orbit coupling. Each charge starts from its own lowest site, structure and spin, which a search of many sites, rebonded shapes and random moves had found in r²SCAN and HSE06, without strain and with an older build. HSE06 relaxed the atoms to 0.005 eV/Å without strain, and to 0.01 at each strain of the series. DD-r²SCAN and r²SCAN each moved the atoms again, without strain. Each method has its own lattice and elastic constants, and its cutoff's middle is 390 eV in HSE06, 450 eV in DD-r²SCAN and 450 eV in r²SCAN. DD-r²SCAN is a dielectric-dependent global hybrid on r²SCAN, whose 10.3% of exact exchange is the inverse of r²SCAN's optical permittivity. Each relaxed cell was searched for lower electronic states. A strained one starts from the unstrained structure and magnetic order, so another form may come lower under strain. Dipoles come from the stress less the perfect supercell's, averaged over the defect's own symmetry.", "known_error": "Against measurements, and as a share of their mean size, HSE06 missed the volumes of 12 dopants in Si, Ge, GaAs and diamond by 20% on average, the pressure shifts of 16 levels in Si, Ge, GaAs and InP by 19%, and the traceless dipoles of 6 defects in Si and diamond by 26%, with every clear sign right. Most of those levels' shifts are largely the band's own. No other host was checked, and so no oxide or nitride.", "definitions": "Strain and stress are positive in tension. The conventional cell's a lies along x and its b in the plane of x and y, and tensors are listed as xx, yy, zz, yz, xz and xy. The elastic dipole is minus the formation energy's slope in the strain, with the atoms' chemical potentials fixed. The relaxation volume is that energy's slope in the pressure, where 1 Å³ is 6.24 meV/GPa. It's the crystal's change of volume at a fixed number of sites. An atom's listed neighbours are only its nearest, and may leave out bonds that are over about a tenth longer. Under biaxial strain the crystal is a film on the named plane with a free face, and under uniaxial stress a bar along the named direction with free sides, both by linear elasticity. Slopes are for the printed orientation under each equivalent plane or direction. The series takes at each sign the one that lowers the energy most, as if the defect could turn.", "notes": [], "host_crystal": {"space_group": "F-43m", "a_b_c_Å": {"HSE06": [5.902, 5.902, 5.902], "DD-r²SCAN": [5.892, 5.892, 5.892], "r²SCAN": [5.907, 5.907, 5.907]}, "volume_per_atom_Å3": {"HSE06": 25.7, "DD-r²SCAN": 25.57, "r²SCAN": 25.76}, "bulk_modulus_GPa": {"HSE06": 69, "DD-r²SCAN": 71, "r²SCAN": 68}, "elastic_constants_in_HSE06_GPa": {"C11": 100, "C12": 54, "C44": 47}, "band_gap_eV": {"HSE06": 1.36, "DD-r²SCAN": 1.53, "r²SCAN": 1.03}, "gap_under_pressure_meV_per_GPa": {"HSE06": 88.5, "DD-r²SCAN": 87.7, "r²SCAN": 85.5}}, "states": [{"charge": 0, "net_spin_μB": 0, "structure_in_HSE06": {"point_group_within_0.04_Å": "3m", "in_words": "One Mg has 3 P at 2.52 Å and 1 S at 2.56 Å, and lies on a site of In, which in the perfect crystal has 4 neighbours at a mean 2.56 Å. One S has 1 Mg at 2.56 Å and 3 In at 2.62 Å, and lies on a site of P, which in the perfect crystal has 4 neighbours at a mean 2.56 Å.", "nearest_atoms_Å": ["Mg -0.74 -0.74 0.74", "S 0.74 0.74 -0.74", "P -2.21 0.70 2.21", "P -2.20 -2.21 -0.70", "P 0.70 -2.21 2.20", "In 2.23 -0.81 -2.23", "In -0.81 2.23 -2.23", "In 2.23 2.23 0.81"]}, "Bader_charges_and_volumes_in_HSE06": "Mg +1.61 e and 7.0 Å³; S -1.14 e and 32.7 Å³; the perfect host's In +0.99 e and 21.4 Å³; the perfect host's P -0.99 e and 30.0 Å³", "elastic_dipole_eV": {"HSE06": [-1.1, -1.1, -1.1, 0.1, 0.1, -0.1], "DD-r²SCAN": [-1.2, -1.2, -1.2, 0.1, 0.1, -0.1], "r²SCAN": [-1.2, -1.2, -1.2, 0.1, 0.1, -0.1]}, "relaxation_volume_Å3": {"HSE06": -2.6, "DD-r²SCAN": -2.6, "r²SCAN": -2.8}, "slopes_of_the_formation_energy": {"meV_per_%_of_biaxial_strain": {"(0 0 1), (0 1 0), (1 0 0)": {"HSE06": 10, "DD-r²SCAN": 11, "r²SCAN": 11}}, "meV_per_%_of_strain_under_uniaxial_stress": {"[1 1 0], [1 0 -1], [0 1 -1]": {"HSE06": 6, "DD-r²SCAN": 6, "r²SCAN": 7}, "[1 -1 0], [0 1 1], [1 0 1]": {"HSE06": 4, "DD-r²SCAN": 4, "r²SCAN": 4}}}}], "agreement_of_the_methods": "Each of the defect's volumes and slopes has 3 methods. Of the 2 that aren't close to zero, they agree on every sign, and their range is a median 6% of the largest size.", "series_in_HSE06": {"hydrostatic_pressure": {"volume_change_%": [-1.5, 0.0, 1.5], "pressure_GPa": [1.08, 0.0, -1.0], "band_gap_eV": [1.456, 1.364, 1.272], "charge_0": {"change_in_formation_energy_meV": [-18, 0, 15], "mean_distance_from_Mg_to_its_3_nearest_P_Å": [2.506, 2.521, 2.537], "mean_distance_from_S_to_its_1_nearest_Mg_Å": [2.539, 2.559, 2.579]}}, "biaxial_strain_on_(0 0 1)_unless_another_is_named": {"strain_%": [-2.0, -1.0, 0.0, 1.0, 2.0], "stress_GPa": [-2.05, -0.99, 0.0, 0.94, 1.82], "volume_change_per_unit_strain": 0.93, "band_gap_eV": [1.398, 1.384, 1.364, 1.24, 1.119], "charge_0": {"change_in_formation_energy_meV": [-33, -13, 0, 8, 10], "mean_distance_from_Mg_to_its_3_nearest_P_Å": [2.503, 2.512, 2.521, 2.531, 2.541], "mean_distance_from_S_to_its_1_nearest_Mg_Å": [2.536, 2.547, 2.559, 2.572, 2.585]}}, "uniaxial_stress_along_[1 1 0]_unless_another_is_named": {"strain_%": [-1.0, 0.0, 1.0], "stress_GPa": [-0.97, 0.0, 0.94], "volume_change_per_unit_strain": 0.46, "band_gap_eV": [1.339, 1.364, 1.302], "charge_0": {"direction": ["[1 1 0]", null, "[1 -1 0]"], "change_in_formation_energy_meV": [-8, 0, 2], "mean_distance_from_Mg_to_its_3_nearest_P_Å": [2.518, 2.521, 2.527], "mean_distance_from_S_to_its_1_nearest_Mg_Å": [2.549, 2.559, 2.561]}}}, "run_times": ["HSE06 relaxation and search for lower states of the perfect supercell, in the DFT code (256 atoms): 72 s on one H200.", "HSE06 relaxation and search for lower states, in the DFT code (256 atoms): 77 s on one H100.", "HSE06 relaxations and searches for lower states under strain of the perfect supercell, in the DFT code, 4 runs (256 atoms): 112 to 225 s each on one H200.", "HSE06 relaxations and searches for lower states under strain, in the DFT code (256 atoms): 596 s on one H100.", "DD-r²SCAN relaxation and search for lower states of the perfect supercell, in the DFT code (256 atoms): 83 s on one H200.", "DD-r²SCAN relaxation and search for lower states, in the DFT code (256 atoms): 103 s on one H100.", "r²SCAN relaxation and search for lower states of the perfect supercell, in the DFT code (256 atoms): 167 s on 32 vCPUs (AMD EPYC).", "r²SCAN relaxation and search for lower states, in the DFT code (256 atoms): 382 s on 32 vCPUs (AMD EPYC 9755)."]}